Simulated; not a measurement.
{"formula": "Fr2CuF8", "space_group": "I4/mmm", "property": "magnetic ground state among collinear orders", "method": {"name": "r²SCAN", "program": "dft", "known_error": "On insulators without a U in our tests, it told rightly whether a magnet has a net moment or is an antiferromagnet in 124 of 135, missed measured ordered moments by 0.4 μB on average, and gave an order to 9 of 22 that really have none."}, "notes": ["The moments are spins alone, and a site's is that within a sphere whose radius is about 0.4 of its atom's shortest bond.", "A label such as F1 counts that element's sites, in the structure's order.", "The values with spin–orbit coupling rest on a further run, with no atom moved and the spins started along c. All the others leave it out.", "Nearly all the compounds of Fr from which the hull is built are copies of like elements' compounds, so a missing competing phase is likelier than usual."], "caution": "Some of these results are doubtful; see the notes after them.", "structure": {"cell": {"a": 6.388, "c": 9.792}, "sites": [["Fr", "4d", 0, 0.5, 0.25], ["Cu", "2a", 0, 0, 0], ["F", "4e", 0, 0, 0.1954], ["F", "4e", 0, 0, 0.4267], ["F", "8h", 0.1967, 0.1967, 0]], "relaxed_in": "r²SCAN", "starting_structure": "a guess, made by putting other elements into another crystal's structure, with its cell estimated from like compounds, by learned potentials and a fit to DFT's volumes"}, "values": {"magnetic_order": "antiferromagnetic", "kind_of_order_is_decided_in_this_method": true, "net_moment_μB_per_formula_unit": 0.0, "site_moments_μB": {"Cu": [0.52, -0.52], "F1": [0.19, -0.19]}, "with_spin_orbit": {"sizes_of_spin_moments_μB": {"Cu": 0.52, "F": {"from": 0.01, "to": 0.19}}}, "without_it_on_the_same_k_points": {"sizes_of_spin_moments_μB": {"Cu": 0.52, "F": {"from": 0.01, "to": 0.19}}}, "list_of_orders": [{"order": "the ground state's order (spins opposed in half of the Cu–Cu pairs at 6.39 Å and half at 6.66 Å)", "energy_meV_per_magnetic_atom": -3.3}, {"order": "spins opposed in all of the Cu–Cu pairs at 6.39 Å and half at 6.66 Å", "energy_meV_per_magnetic_atom": 0.0}, {"order": "parallel spins", "energy_meV_per_magnetic_atom": 0}, {"order": "spins opposed in none of the Cu–Cu pairs at 6.39 Å and all at 6.66 Å", "energy_meV_per_magnetic_atom": 0.1}]}, "ground_state": {"method": "r²SCAN", "program": "dft", "energy_above_hull_meV_per_atom": 0}, "notes_on_the_results": {"notes": ["By their coarse meshes of k-points, the list's energies can be several meV off.", "The crystal's relaxation began in space group C2/m with 11 atoms in the primitive cell, and ended within 0.03 Å of the higher symmetry of space group I4/mmm.", "Spins are opposed in half of the Cu–Cu pairs at 6.39 Å and in half at 6.66 Å. The spins form alternating (011) layers, 5.4 Å apart. With its spins parallel, the net moment is 1.00 μB per formula unit, which counts the spin outside the spheres too.", "This is the lowest state found from 19 collinear starts. The list's distances and energies, per Cu, are from rougher runs with fewer k-points, on one structure close to the final one. With the two compared states relaxed and with the full k-points, this state lies 3.2 meV per Cu below parallel spins.", "Parallel spins end 328 meV per Cu lower from a later start than from their first one, which may come from another structure, other moments or another filling of the orbitals.", "Without a U, the gap in r²SCAN of a compound with moments on an open d shell can be several times too narrow."]}}